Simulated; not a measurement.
{"material": "P4/mmm TiAlN₂(001) [rock salt (100)] on Pnnm OsP₂(101)", "family": "metals on semiconductors and insulators", "design": {"substrate": "OsP2", "film": "TiAlN2", "fit": 1}, "method": "One abrupt interface between two stoichiometric slabs in vacuum, at 0 K, with the film strained to the substrate. Indices are on the axes of each space group's standard setting. Each crystal was relaxed beforehand in r²SCAN+rVV10 in VASP. The learned potential PET-MAD ranked its faces and endings, and with D3 chose the arrangement, and but for magnetic metals and some other magnets set the film's thinning and inner displacements and each slab's far face, which DFT holds as they are. r²SCAN+rVV10 in our DFT code (PAW, 480 eV, dipole correction) relaxed up to 6 Å on each side of the interface, and the same atoms of each slab alone, for up to three pairs of endings. The values are those of the pair with the highest work of separation less the cost of its two cuts, which is the potential's less what the bare slabs gain in DFT. Band edges are those of the unstrained bulk crystals in HSE06, plus any spin–orbit shift from r²SCAN in VASP, lined up by the atoms' potentials in each slab's middle, and followed to the interface along any field there.", "check_against_measurements": {"summary": "The barriers were compared with published measurements on 249 pairs, whatever face was measured and with a pair's two barriers related by its measured gap, and were 0.45 eV off for electrons and 0.53 for holes (root mean square), with the largest misses on wide gaps. Their differences between two substrates under one metal beat predicting none, though for electrons only narrowly without the gaps of over 5 eV, but those between two metals on one substrate didn't: they were 0.44 eV off against 0.38, though 70% of those measured at 0.2 eV or more had the right sign. The works were compared with those of 62 pairs, mostly from liquid drops on ceramics or glass and then raised by 28% (the median by which the solid metals' calculated surface energies exceed their liquids' measured surface tensions), and were 0.76 J/m² too high on average, most of all on nitrides, SiC and diamond, and their differences were worse than predicting none (1.04 against 0.54 J/m²). The dipole is unchecked. Where two metals' barriers were calculated to differ by 0.65 eV or more, the measured difference was typically a third of that, so a ranking of metals is the calculation's, and may not hold in real contacts. The 25 electron barriers that were calculated at 0.6 eV or less, with 1.5 eV or more for holes, were 0.5 eV too low on average. About a fifth of the library was added after this comparison: most of its magnets, ordered alloys and semimetals, every crystal of over 24 atoms, and those with Pr, Nd or a noble gas. Eleven electron barriers with those metals, seven of them Cr's, were then 0.77 eV off, or 0.43 without Cr on BN, which was 2.2 eV too low. Three more were stopped unfinished.", "properties": {"electron barrier": {"bar": "missed, with an error in a change of substrate of 0.63 eV, against a bar of 0.40 and 1.31 for predicting no change", "least_change_taken_as_resolved": "0.65 eV"}, "hole barrier": {"bar": "missed, with an error in a change of substrate of 0.80 eV, against a bar of 0.40 and 1.71 for predicting no change", "least_change_taken_as_resolved": "0.8 eV"}}, "failed": {"a barrier's change between two metals on one substrate": "an error of 0.44 eV, against a bar of 0.40 and 0.38 for predicting no change", "work of separation": "an error in a change of 1.04 J/m², against a bar of 0.45 and 0.54 for predicting no change"}}, "known_limit": "Against measurements of liquid metals on crystals with a gap, this method's works of separation did worse than predicting no change. They are those of ideal, clean faces, and can be many times the measured ones, above all on diamond, SiC and nitrides.", "warnings": ["Under this face, TiAlN₂'s ordered cell has planes with unlike shares of Al and Ti, where a random alloy's are alike. So its bare levels and the values belong to this ordering and ending, and needn't be the alloy's.", "TiAlN₂ is a small ordered cell, which stands for a crystal whose mixed atoms are usually disordered.", "Nothing tests how far the two crystals would react in time, or whether this interface could be grown. Other faces, endings or oxygen contents can give very different values."], "caution": "Some of these results are doubtful; see the notes after them.", "substrate": {"formula": "OsP2", "space_group": "Pnnm", "lattice_lengths_A": [5.088, 5.895, 2.931], "face": "(101)", "cells_in_the_ending": 1, "outer_planes_before_relaxing": "P₂, Os₂ at 0.4 Å, P₂ at 0.8 Å, P₂ at 2.5 Å", "on_the_relaxed_bare_face": "each element's outermost atom lies at a depth of 0.0 Å for P and 0.4 Å for Os", "hse06_gap_eV": 1.38, "r2scan_rvv10_gap_without_spin_orbit_coupling_eV": 0.92, "spin_orbit_coupling_included": true, "bare_ionisation_energy_eV": 5.61, "bare_electron_affinity_eV": 4.24}, "film": {"formula": "TiAlN2", "space_group": "P4/mmm", "lattice_lengths_A": [2.923, 2.923, 4.207], "face": "(001)", "cells_in_the_ending": 1, "outer_planes_before_relaxing": "TiN, AlN at 2.1 Å", "on_the_relaxed_bare_face": "each element's outermost atom lies at a depth of 0.0 Å for N, 0.0 Å for Ti and 2.1 Å for Al", "note": "The lattice lengths are the unstrained crystal's, and the bare levels the strained film's.", "bare_work_function_eV": 1.69}, "fit": "4 cells of TiAlN₂(001) on 1 of OsP₂(101), with [010] along [10-1], in 34.6 Å² and 102 atoms; the film is strained by +0.8% and +0.4% in the plane and −0.1% along its normal", "values": {"electron_barrier_eV": 0.89, "hole_barrier_eV": 0.49, "work_of_separation_J_per_m2": 2.75, "shortest_distance_across_A": 2.56, "interface_dipole_eV": -3.43}, "standard_errors": {}, "definitions": {"electron_barrier_eV": "The substrate's conduction edge less the Fermi level.", "hole_barrier_eV": "The Fermi level less the substrate's valence edge.", "work_of_separation_J_per_m2": "The energy to part the interface into two relaxed slabs, with the film still strained.", "shortest_distance_across_A": "The shortest distance between an atom of the substrate and one of the film.", "interface_dipole_eV": "How far joining raises the film's levels against the substrate's, from where a common vacuum level puts them."}, "search": ["the learned potential PET-MAD, with D3's dispersion, relaxed 32 placings of 2 pairs of endings, and has a work of separation of 2.42 J/m² for this one", "OsP₂ ends, before relaxing and in one cell of its face, in P₂, Os₂ at 0.4 Å, P₂ at 0.8 Å, P₂ at 2.5 Å", "TiAlN₂ ends, before relaxing and in one cell of its face, in TiN, AlN at 2.1 Å", "TiAlN₂'s indices are on its ordered cell's axes, and its (001) is the (100) face of its parent rock salt"], "other_endings": ["in the same DFT with TiAlN₂ ending in AlN, TiN at 2.1 Å, which ranks 0.74 J/m² behind: electron barrier 1.02 eV, hole barrier 0.35 eV, dipole −2.61 eV and work of separation 2.01 J/m², with a bare work function of 2.65 eV for TiAlN₂ and Al–P nearest across (its joined cell's furthest atom, of Al, moved 0.60 Å; less sure, for charge in r²SCAN's own bands and states deep in a bare slab's gap)"], "bonding": "shortest distance across 2.56 Å (Ti–P, the film's atom first); contacts within 1.17 times their covalent radii and 0.7 Å of both atoms' shortest: Ti–P 17.3 per nm² at 2.56–2.82 Å, Ti–Os 11.6 per nm² at 2.66–3.18 Å", "structure": {"cell_A": [[5.872, 0.0, 0.0], [0.0, 5.895, 0.0], [0.0, 0.0, 48.0]], "symbols": "P P Os Os P P P P Os Os P P P P Os Os P P P P Os Os P P P P Os Os P P P P Os Os P P P P Os Os P P P P Os Os P P P P Os Os P P Al N Ti N Al N Ti N Al N Ti N Al N Ti N Al N Ti N Al N Ti N Al N Ti N Al N Ti N Al N Ti N Al N Ti N Al N Ti N Al N Ti N", "substrate_atoms": 54, "positions_from_the_learned_potential_A": [[5.15, 3.72, 7.05], [2.21, 5.13, 7.05], [0.06, 5.83, 7.46], [2.99, 3.02, 7.46], [0.79, 2.2, 7.56], [3.72, 0.76, 7.56], [3.65, 3.69, 9.48], [0.72, 5.15, 9.48], [4.37, 0.01, 9.9], [1.43, 2.94, 9.9], [5.1, 2.2, 10.3], [2.17, 0.75, 10.29], [2.19, 3.7, 11.99], [5.13, 5.15, 11.99], [2.91, 0.0, 12.41], [5.84, 2.95, 12.41], [3.62, 2.2, 12.82], [0.69, 0.75, 12.82], [0.73, 3.7, 14.53], [3.66, 5.15, 14.53], [1.44, 0.0, 14.95], [4.38, 2.95, 14.95], [2.16, 2.2, 15.36], [5.1, 0.75, 15.36], [5.14, 3.7, 17.07], [2.2, 5.15, 17.07], [5.85, 0.0, 17.49], [2.92, 2.95, 17.49], [0.7, 2.2, 17.9], [3.63, 0.75, 17.9], [3.67, 3.7, 19.61], [0.74, 5.15, 19.61], [4.39, 0.0, 20.03], [1.45, 2.95, 20.03], [5.11, 2.2, 20.44], [2.17, 0.75, 20.44], [2.21, 3.7, 22.15], [5.15, 5.15, 22.15], [2.93, 0.0, 22.57], [5.86, 2.95, 22.57], [3.64, 2.2, 22.98], [0.71, 0.75, 22.98], [0.73, 3.69, 24.69], [3.67, 5.15, 24.69], [1.46, 0.0, 25.07], [4.4, 2.94, 25.07], [2.17, 2.2, 25.51], [5.1, 0.75, 25.51], [5.11, 3.72, 27.32], [2.17, 5.11, 27.32], [5.87, 0.03, 27.54], [2.93, 2.92, 27.54], [0.7, 2.25, 28.08], [3.63, 0.69, 28.08], [1.33, 4.42, 40.87], [2.79, 2.94, 40.95], [2.8, 2.94, 38.8], [1.33, 4.41, 38.8], [1.33, 4.41, 36.73], [2.8, 2.94, 36.73], [2.8, 2.94, 34.62], [1.33, 4.41, 34.69], [1.32, 4.41, 32.52], [2.79, 2.95, 32.63], [2.72, 2.89, 30.13], [1.31, 4.42, 30.56], [4.26, 4.42, 40.87], [5.73, 2.94, 40.95], [5.73, 2.94, 38.8], [4.26, 4.41, 38.8], [4.26, 4.41, 36.73], [5.73, 2.94, 36.73], [5.73, 2.95, 34.64], [4.26, 4.41, 34.69], [4.26, 4.42, 32.52], [5.74, 2.95, 32.59], [5.68, 2.97, 30.46], [4.24, 4.41, 30.56], [1.33, 1.47, 40.87], [2.79, 5.89, 40.95], [2.8, 5.89, 38.8], [1.33, 1.47, 38.8], [1.33, 1.47, 36.73], [2.8, 5.89, 36.73], [2.8, 5.88, 34.64], [1.33, 1.47, 34.68], [1.33, 1.46, 32.55], [2.8, 5.88, 32.6], [2.75, 5.86, 30.46], [1.33, 1.42, 30.63], [4.26, 1.47, 40.87], [5.73, 5.89, 40.95], [5.73, 5.89, 38.8], [4.26, 1.47, 38.8], [4.26, 1.47, 36.73], [5.73, 5.89, 36.73], [5.73, 5.88, 34.62], [4.26, 1.47, 34.68], [4.26, 1.47, 32.55], [5.73, 5.88, 32.63], [5.65, 0.04, 30.12], [4.27, 1.52, 30.64]], "relaxed_positions_A": [[5.15, 3.72, 7.05], [2.21, 5.13, 7.05], [0.06, 5.83, 7.46], [2.99, 3.02, 7.46], [0.79, 2.2, 7.56], [3.72, 0.76, 7.56], [3.65, 3.69, 9.48], [0.72, 5.15, 9.48], [4.37, 0.01, 9.9], [1.43, 2.94, 9.9], [5.1, 2.2, 10.3], [2.17, 0.75, 10.29], [2.19, 3.7, 11.99], [5.13, 5.15, 11.99], [2.91, 0.0, 12.41], [5.84, 2.95, 12.41], [3.62, 2.2, 12.82], [0.69, 0.75, 12.82], [0.73, 3.7, 14.53], [3.66, 5.15, 14.53], [1.44, 0.0, 14.95], [4.38, 2.95, 14.95], [2.16, 2.2, 15.36], [5.1, 0.75, 15.36], [5.14, 3.7, 17.07], [2.2, 5.15, 17.07], [5.85, 0.0, 17.49], [2.92, 2.95, 17.49], [0.7, 2.2, 17.9], [3.63, 0.75, 17.9], [3.67, 3.7, 19.61], [0.74, 5.15, 19.61], [4.39, 0.0, 20.03], [1.45, 2.95, 20.03], [5.11, 2.2, 20.44], [2.17, 0.75, 20.44], [2.21, 3.7, 22.15], [5.15, 5.15, 22.15], [2.93, 0.0, 22.57], [5.86, 2.95, 22.57], [3.64, 2.2, 22.98], [0.71, 0.75, 22.98], [0.74, 3.69, 24.69], [3.68, 5.15, 24.69], [1.46, -0.0, 25.09], [4.4, 2.95, 25.09], [2.19, 2.18, 25.52], [5.13, 0.76, 25.52], [5.04, 3.76, 27.3], [2.1, 5.09, 27.3], [5.8, 0.05, 27.65], [2.86, 2.89, 27.65], [0.64, 2.29, 28.02], [3.58, 0.66, 28.01], [0.64, 4.42, 40.86], [2.1, 2.95, 40.94], [2.11, 2.95, 38.79], [0.64, 4.42, 38.79], [0.64, 4.42, 36.72], [2.11, 2.95, 36.72], [2.1, 2.96, 34.59], [0.64, 4.42, 34.68], [0.63, 4.42, 32.42], [2.11, 2.96, 32.59], [2.06, 2.95, 30.18], [0.62, 4.4, 30.5], [3.57, 4.42, 40.86], [5.04, 2.95, 40.94], [5.04, 2.95, 38.79], [3.57, 4.42, 38.79], [3.57, 4.42, 36.72], [5.04, 2.95, 36.72], [5.04, 2.96, 34.59], [3.57, 4.42, 34.68], [3.57, 4.42, 32.42], [5.04, 2.96, 32.59], [5.01, 2.94, 29.99], [3.56, 4.44, 30.5], [0.64, 1.48, 40.86], [2.1, 5.89, 40.94], [2.11, 5.89, 38.79], [0.64, 1.47, 38.79], [0.64, 1.47, 36.72], [2.11, 5.89, 36.72], [2.1, 5.88, 34.59], [0.64, 1.47, 34.66], [0.64, 1.47, 32.47], [2.11, 5.88, 32.59], [2.07, 5.91, 29.99], [0.65, 1.44, 30.59], [3.57, 1.48, 40.86], [5.04, 5.89, 40.94], [5.04, 5.89, 38.79], [3.57, 1.47, 38.79], [3.57, 1.47, 36.72], [5.04, 5.89, 36.72], [5.04, 5.89, 34.59], [3.57, 1.47, 34.66], [3.57, 1.48, 32.47], [5.05, 5.88, 32.59], [4.99, -0.0, 30.18], [3.58, 1.51, 30.59]], "largest_force_eV_per_A": 0.072}, "notes_on_the_results": {"warnings": ["Alone, the slab of OsP₂ has states deep in its gap, as a face that isn't fully reconstructed does. Its bare levels, the dipole and the work may therefore be far from a real surface's, and so may the line-up where the crystals hardly bond."]}, "run_times": ["structure search with the learned potential PET-MAD and D3 (102 atoms): 172 s on 16 vCPUs (AMD EPYC).", "r²SCAN+rVV10 potentials and edges of a bulk crystal in our DFT code (6 atoms): 11 s on 16 vCPUs (AMD EPYC).", "HSE06 band edges of a bulk crystal in our DFT code (6 atoms): 7 s on 16 vCPUs (AMD EPYC).", "r²SCAN+rVV10 relaxation of a slab in our DFT code, 5 runs (48 to 102 atoms): 31 to 793 s each on 16 vCPUs (AMD EPYC).", "r²SCAN+rVV10 single point of a slab in our DFT code, 5 runs (48 to 102 atoms): 13 to 253 s each on 16 vCPUs (AMD EPYC)."]}